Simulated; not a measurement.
{"formula": "ZrWIr6", "space_group": "P-6m2", "property": "orbital make-up of the electronic states", "method": {"name": "r²SCAN, with Löwdin's projections of the states", "program": "our DFT code", "known_error": "In our tests on 61 crystals, our DFT code and VASP agreed within 0.05 eV on a centre and 1 point on a share nine times in ten, but another choice of orbitals often changes a share by 10 to 60% of itself, and typically moves a centre by 0.1 eV, or by 0.3 for an early metal's d and 0.7 for a metal's p."}, "notes": ["Our DFT code projects the states on free atoms' orbitals, made orthogonal by Löwdin's method, and our own script averages over energy, so counts and shares are approximate.", "A shell's centre is the mean energy of the middle 80% of its filled states, over all its element's atoms, and its marks are the means around their 10% and 90% points. Its count includes its share of the bonds, so a formally empty shell has one too.", "Energies are from the Fermi level, and states are counted down to −12 eV, or −17 for Zr 4d and W 5d. A shell may have gaps between its marks, so its centre is a mean and needn't be a level. Weight in a distant band can pull a mark far out, and the centre too.", "Densities of states are of both spins, and are converged to about 5%, except beside narrow peaks and in dips. Those at the Fermi level are averaged over about 0.1 eV, so beside a steep edge they take in its tail.", "The rest of the states lies in shells that aren't named, such as most elements' outer s, or in no orbital, as between the atoms. Most metals' empty p shells aren't projected on, so their neighbours' counts and shares take in part of that weight.", "These states are calculated without spin–orbit coupling, which would split Ir 5d and W 5d."], "values": {"filled_shells": {"Zr 4d": {"electrons_per_atom": 3.1, "centre_eV": -3.36, "lower_mark_eV": -6.5, "upper_mark_eV": -0.8}, "W 5d": {"electrons_per_atom": 4.8, "centre_eV": -3.58, "lower_mark_eV": -6.6, "upper_mark_eV": -1.0}, "Ir 5d": {"electrons_per_atom": 7.8, "centre_eV": -3.59, "lower_mark_eV": -6.2, "upper_mark_eV": -1.1}}, "states_at_the_fermi_level_per_eV_per_atom": 0.39, "mean_states_per_eV_per_atom_in_ranges_from_the_fermi_level": {"−1.5 to 0 eV": 0.84, "−0.3 to 0 eV": 0.39, "0 to 0.3 eV": 0.41, "0 to 1.5 eV": 0.62}, "shares_at_the_fermi_level_percent": {"Ir 5d": 76, "W 5d": 8, "Zr 4d": 4, "the rest": 13}, "states_at_the_fermi_level_per_eV_per_atom_of_its_element": {"Zr 4d": 0.11, "W 5d": 0.26, "Ir 5d": 0.39}}, "structure": {"cell": {"a": 5.56, "c": 4.466}, "sites": [["Zr", "1a", 0, 0, 0], ["W", "1d", "1/3", "2/3", 0.5], ["Ir", "3j", 0.5001, 0.4999, 0], ["Ir", "3k", 0.8269, 0.1731, 0.5]], "relaxed_in": "r²SCAN", "starting_structure": "a guess, made by putting other elements into another crystal's structure, and relaxing or resizing it with learned potentials"}, "ground_state": {"method": "r²SCAN", "program": "our DFT code", "energy_above_hull_meV_per_atom": 0, "magnetic_order": "none"}, "notes_on_the_results": {"notes": ["Within 1.5 eV of the Fermi level the density of states, per eV and atom and averaged over about 0.1 eV, is highest (1.37) at −0.90 eV. Within 1.5 eV of the Fermi level it is lowest (0.39) at −0.30 eV."]}, "run_times": {"this_property": ["Our DFT code, r²SCAN single point with density of states (8 atoms, 8×8×8 k-mesh, 2,940-point k-mesh for the density of states): 79 s on 4 vCPUs (AMD EPYC)."]}}